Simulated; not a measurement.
{"material": "R-3 CaSnO₃(10-14) on Pna2₁ BiInO₃(100)", "family": "junctions of semiconductors and insulators", "design": {"substrate": "BiInO3", "film": "CaSnO3 R-3", "fit": 1}, "method": "One abrupt interface between two stoichiometric slabs in vacuum, at 0 K, with the film strained to the substrate. Indices are on the axes of each space group's standard setting. Each crystal was relaxed beforehand in r²SCAN+rVV10 in VASP. The learned potential PET-MAD ranked its faces and endings, and with D3 chose the arrangement, and but for magnetic metals and some other magnets set the film's thinning and inner displacements and each slab's far face, which DFT holds as they are. r²SCAN+rVV10 in our DFT code (PAW, 480 eV, dipole correction) relaxed up to 6 Å on each side of the interface, and the same atoms of each slab alone, for up to three pairs of endings. The values are those of the pair with the highest work of separation less the cost of its two cuts, which is the potential's less what the bare slabs gain in DFT. Band edges are those of the unstrained bulk crystals in HSE06, plus any spin–orbit shift, lined up by the atoms' potentials in each slab's middle, and followed to the interface along any field there. The spin–orbit shifts of BiInO₃ are HSE06's own, on that build. They're how far the whole zone's edges move, against the mean potential, when the coupling is turned on. The spin–orbit shifts of CaSnO₃ are from r²SCAN in VASP.", "check_against_measurements": {"summary": "The valence offsets were compared with published measurements on 103 pairs, whatever face was measured, and the conduction offsets on 40, many of them derived from measured gaps. They were 0.91 and 0.93 eV off (root mean square). Half of the valence offsets were within 0.38 eV, but 19 missed by over 1 eV, and the worst by 3.9 eV. Sorted afterwards, those with a face that is said to be made neutral by a partly filled plane, or with a warning of a field, did no better than predicting no change, and those with a gap of over 6 eV were about 1.2 eV off. The work and the dipole are unchecked. About a fifth of the library was added after this comparison: most of its magnets, ordered alloys and semimetals, every crystal of over 24 atoms, and those with Pr, Nd or a noble gas.", "properties": {"valence offset": {"bar": "missed, with a mean error in a change of 0.92 eV, against a bar of 0.35 and 1.76 for predicting no change", "least_change_taken_as_resolved": "0.95 eV"}, "conduction offset": {"bar": "missed, with a mean error in a change of 0.70 eV, against a bar of 0.35 and 1.42 for predicting no change", "least_change_taken_as_resolved": "0.95 eV"}}}, "known_limit": "Our DFT code often warns that a k-mesh, which is shifted off Γ, lacks the crystal's symmetry. For 107 bulk crystals with that warning, the HSE06 gaps were within 0.1 eV of VASP's. Its effect on the slabs is untested.", "warnings": ["Nothing tests how far the two crystals would react in time, or whether this interface could be grown. Other faces, endings or oxygen contents can give very different values."], "caution": "Some of these results are doubtful; see the notes after them.", "substrate": {"formula": "BiInO3", "space_group": "Pna2_1", "lattice_lengths_A": [5.972, 5.618, 8.322], "face": "(100)", "cells_in_the_ending": 1, "outer_planes_before_relaxing": "O₂, BiO at 0.9 Å, In₂O at 1.3 Å, Bi at 1.6 Å", "on_the_relaxed_bare_face": "each element's outermost atom lies at a depth of 0.0 Å for O, 0.5 Å for Bi and 1.1 Å for In", "hse06_gap_eV": 3.68, "r2scan_rvv10_gap_without_spin_orbit_coupling_eV": 3.42, "spin_orbit_coupling_included": true, "bare_ionisation_energy_eV": 6.91, "bare_electron_affinity_eV": 3.23}, "film": {"formula": "CaSnO3", "space_group": "R-3", "lattice_lengths_A": [5.504, 5.504, 15.254], "face": "(10-14)", "cells_in_the_ending": 1, "outer_planes_before_relaxing": "O, SnO₂ at 0.8 Å, Ca at 1.1 Å, CaSn at 1.5 Å", "on_the_relaxed_bare_face": "each element's outermost atom lies at a depth of 0.0 Å for O, 1.0 Å for Sn and 1.1 Å for Ca", "note": "The lattice lengths are the unstrained crystal's, and the bare levels the strained film's.", "hse06_gap_eV": 4.8, "r2scan_rvv10_gap_without_spin_orbit_coupling_eV": 3.74, "spin_orbit_coupling_included": true, "bare_ionisation_energy_eV": 7.83, "bare_electron_affinity_eV": 3.03}, "fit": "1 cell of CaSnO₃(10-14) on 1 of BiInO₃(100), with [1-210] along [010], in 46.8 Å² and 140 atoms; the film is strained by +2.3% and +2.1% in the plane and −1.7% along its normal", "values": {"valence_offset_eV": -1.54, "conduction_offset_eV": -0.43, "work_of_separation_J_per_m2": 2.0, "shortest_distance_across_A": 2.09, "interface_dipole_eV": -0.62, "alignment": "staggered (type II), with the lower conduction edge in CaSnO₃ and the higher valence edge in BiInO₃"}, "standard_errors": {}, "definitions": {"valence_offset_eV": "The film's valence edge less the substrate's.", "conduction_offset_eV": "The film's conduction edge less the substrate's.", "work_of_separation_J_per_m2": "The energy to part the interface into two relaxed slabs, with the film still strained.", "shortest_distance_across_A": "The shortest distance between an atom of the substrate and one of the film.", "interface_dipole_eV": "How far joining raises the film's levels against the substrate's, from where a common vacuum level puts them."}, "search": ["the learned potential PET-MAD, with D3's dispersion, relaxed 32 placings, and has a work of separation of 2.00 J/m² for this one", "BiInO₃ ends, before relaxing and in one cell of its face, in O₂, BiO at 0.9 Å, In₂O at 1.3 Å, Bi at 1.6 Å", "CaSnO₃ ends, before relaxing and in one cell of its face, in O, SnO₂ at 0.8 Å, Ca at 1.1 Å, CaSn at 1.5 Å"], "other_endings": [], "bonding": "shortest distance across 2.09 Å (Sn–O, the film's atom first); contacts within 1.17 times their covalent radii and 0.7 Å of both atoms' shortest: Sn–O 2.1 per nm² at 2.09 Å, O–In 2.1 per nm² at 2.21 Å, Ca–O 6.4 per nm² at 2.25–2.55 Å, O–Bi 2.1 per nm² at 2.32 Å", "structure": {"cell_A": [[5.618, 0.0, 0.0], [0.0, 8.322, 0.0], [0.0, 0.0, 53.76]], "symbols": "O O Bi O In In O Bi O O O O Bi O In In O Bi O O O O Bi O In In O Bi O O O O Bi O In In O Bi O O O O Bi O In In O Bi O O O O Bi O In In O Bi O O O O Bi O In In O Bi O O O O O Sn Ca Ca Sn O O O O O O Sn Ca Ca Sn O O O O O O Sn Ca Ca Sn O O O O O O Sn Ca Ca Sn O O O O O O Sn Ca Ca Sn O O O O O O Sn Ca Ca Sn O O O O O O Sn Ca Ca Sn O O O", "substrate_atoms": 70, "positions_from_the_learned_potential_A": [[3.83, 5.84, 6.58], [3.94, 1.86, 6.66], [3.04, 0.0, 7.12], [0.73, 3.95, 7.28], [5.56, 5.93, 7.71], [0.02, 2.03, 7.78], [4.98, 8.03, 7.97], [2.85, 4.31, 7.77], [1.87, 6.19, 8.55], [1.8, 1.15, 8.67], [4.52, 5.35, 9.47], [4.77, 1.95, 9.73], [5.58, 8.25, 10.28], [2.13, 3.85, 10.27], [2.78, 5.98, 10.59], [2.78, 1.85, 10.55], [3.44, 8.02, 10.86], [5.61, 4.11, 11.0], [0.9, 6.11, 11.59], [1.09, 1.2, 11.82], [3.9, 5.37, 12.35], [3.71, 1.94, 12.6], [2.82, 8.31, 13.23], [0.64, 3.87, 13.3], [5.62, 6.02, 13.58], [0.0, 1.86, 13.58], [4.98, 8.03, 13.86], [2.8, 4.15, 13.93], [1.91, 6.1, 14.56], [1.72, 1.2, 14.81], [4.52, 5.37, 15.34], [4.72, 1.94, 15.59], [5.61, 8.31, 16.22], [2.17, 3.87, 16.29], [2.81, 6.02, 16.57], [2.81, 1.86, 16.57], [3.45, 8.03, 16.84], [0.01, 4.15, 16.92], [0.9, 6.1, 17.55], [1.09, 1.2, 17.8], [3.9, 5.37, 18.32], [3.71, 1.94, 18.57], [2.82, 8.31, 19.2], [0.64, 3.87, 19.27], [5.62, 6.02, 19.55], [0.0, 1.86, 19.55], [4.98, 8.03, 19.83], [2.8, 4.15, 19.9], [1.91, 6.1, 20.53], [1.72, 1.2, 20.78], [4.52, 5.37, 21.31], [4.7, 1.92, 21.55], [5.61, 8.26, 22.15], [2.21, 3.85, 22.27], [2.82, 6.05, 22.56], [2.84, 1.78, 22.58], [3.51, 8.02, 22.87], [0.04, 4.12, 22.82], [0.87, 6.1, 23.48], [1.07, 1.23, 23.62], [3.87, 5.3, 24.31], [3.7, 2.09, 24.69], [2.85, 8.31, 25.65], [0.66, 3.89, 25.15], [5.59, 6.04, 25.46], [0.07, 1.81, 25.31], [5.07, 8.07, 25.85], [2.78, 4.06, 25.78], [1.94, 6.18, 26.33], [1.46, 1.46, 26.8], [3.7, 7.6, 47.18], [4.86, 4.78, 46.52], [0.66, 0.31, 46.41], [5.27, 6.75, 46.2], [5.33, 2.39, 46.1], [2.73, 4.45, 45.8], [2.53, 8.23, 45.68], [1.54, 6.34, 45.39], [3.19, 1.95, 45.49], [4.14, 7.24, 44.57], [0.92, 3.24, 44.39], [1.9, 0.33, 43.68], [3.53, 4.17, 43.63], [2.56, 2.26, 43.45], [2.54, 6.27, 43.17], [5.39, 8.12, 42.94], [5.38, 3.76, 42.75], [4.41, 1.87, 42.57], [0.43, 5.71, 42.46], [1.42, 2.76, 41.8], [3.74, 7.05, 41.44], [4.72, 4.1, 40.77], [0.75, 7.96, 40.71], [5.39, 6.05, 40.5], [5.39, 1.72, 40.3], [2.58, 3.58, 40.02], [2.58, 7.56, 39.82], [1.6, 5.66, 39.61], [3.25, 1.19, 39.55], [4.23, 6.56, 38.87], [0.94, 2.54, 38.52], [1.91, 7.9, 37.84], [3.56, 3.44, 37.78], [2.58, 1.54, 37.57], [2.58, 5.52, 37.37], [5.39, 7.38, 37.09], [5.39, 3.05, 36.89], [4.41, 1.14, 36.68], [0.44, 5.0, 36.62], [1.42, 2.05, 35.95], [3.74, 6.34, 35.59], [4.72, 3.39, 34.92], [0.75, 7.25, 34.86], [5.39, 5.34, 34.65], [5.39, 1.0, 34.45], [2.58, 2.87, 34.16], [2.58, 6.85, 33.97], [1.6, 4.95, 33.75], [3.25, 0.48, 33.7], [4.23, 5.85, 33.02], [0.94, 1.83, 32.66], [1.93, 7.18, 32.0], [3.53, 2.72, 31.86], [2.57, 0.81, 31.74], [2.59, 4.82, 31.53], [5.4, 6.76, 31.26], [5.39, 2.28, 31.01], [4.36, 0.45, 30.75], [0.47, 4.22, 30.84], [1.37, 1.21, 30.12], [3.9, 5.63, 29.82], [4.86, 2.69, 28.94], [0.86, 6.56, 29.11], [5.56, 4.65, 28.87], [5.57, 0.22, 28.32], [2.69, 2.09, 28.58], [2.71, 6.18, 28.28], [1.87, 4.23, 28.24], [3.28, 8.11, 27.91], [4.49, 5.31, 27.23]], "relaxed_positions_A": [[3.83, 5.84, 6.58], [3.94, 1.86, 6.66], [3.04, 0.0, 7.12], [0.73, 3.95, 7.28], [5.56, 5.93, 7.71], [0.02, 2.03, 7.78], [4.98, 8.03, 7.97], [2.85, 4.31, 7.77], [1.87, 6.19, 8.55], [1.8, 1.15, 8.67], [4.52, 5.35, 9.47], [4.77, 1.95, 9.73], [5.58, 8.25, 10.28], [2.13, 3.85, 10.27], [2.78, 5.98, 10.59], [2.78, 1.85, 10.55], [3.44, 8.02, 10.86], [5.61, 4.11, 11.0], [0.9, 6.11, 11.59], [1.09, 1.2, 11.82], [3.9, 5.37, 12.35], [3.71, 1.94, 12.6], [2.82, 8.31, 13.23], [0.64, 3.87, 13.3], [5.62, 6.02, 13.58], [0.0, 1.86, 13.58], [4.98, 8.03, 13.86], [2.8, 4.15, 13.93], [1.91, 6.1, 14.56], [1.72, 1.2, 14.81], [4.52, 5.37, 15.34], [4.72, 1.94, 15.59], [5.61, 8.31, 16.22], [2.17, 3.87, 16.29], [2.81, 6.02, 16.57], [2.81, 1.86, 16.57], [3.45, 8.03, 16.84], [0.01, 4.15, 16.92], [0.9, 6.1, 17.55], [1.09, 1.2, 17.8], [3.9, 5.37, 18.32], [3.71, 1.94, 18.57], [2.82, 8.31, 19.2], [0.64, 3.87, 19.27], [5.62, 6.02, 19.55], [0.0, 1.86, 19.55], [4.98, 8.03, 19.83], [2.8, 4.15, 19.9], [1.91, 6.1, 20.53], [1.72, 1.2, 20.78], [4.52, 5.37, 21.31], [4.7, 1.91, 21.55], [5.61, 8.27, 22.15], [2.21, 3.86, 22.28], [2.82, 6.05, 22.56], [2.83, 1.78, 22.58], [3.51, 8.02, 22.89], [0.05, 4.12, 22.81], [0.87, 6.09, 23.48], [1.07, 1.24, 23.62], [3.87, 5.3, 24.32], [3.7, 2.08, 24.69], [2.84, 8.31, 25.64], [0.67, 3.89, 25.16], [5.59, 6.04, 25.46], [0.07, 1.81, 25.31], [5.06, 8.08, 25.85], [2.77, 4.05, 25.76], [1.94, 6.18, 26.34], [1.45, 1.46, 26.81], [3.68, 7.6, 47.17], [4.85, 4.78, 46.52], [0.65, 0.31, 46.41], [5.26, 6.75, 46.2], [5.31, 2.39, 46.1], [2.72, 4.46, 45.8], [2.51, 8.24, 45.68], [1.53, 6.35, 45.39], [3.17, 1.96, 45.49], [4.12, 7.25, 44.57], [0.91, 3.24, 44.39], [1.89, 0.33, 43.68], [3.52, 4.17, 43.63], [2.55, 2.26, 43.45], [2.53, 6.27, 43.17], [5.37, 8.12, 42.94], [5.37, 3.77, 42.75], [4.4, 1.88, 42.57], [0.41, 5.71, 42.46], [1.41, 2.76, 41.8], [3.73, 7.06, 41.44], [4.71, 4.1, 40.77], [0.73, 7.96, 40.71], [5.38, 6.06, 40.5], [5.37, 1.72, 40.3], [2.57, 3.58, 40.01], [2.57, 7.57, 39.82], [1.59, 5.66, 39.61], [3.24, 1.2, 39.55], [4.22, 6.57, 38.87], [0.92, 2.54, 38.52], [1.9, 7.91, 37.84], [3.54, 3.45, 37.78], [2.57, 1.54, 37.57], [2.56, 5.53, 37.37], [5.38, 7.39, 37.09], [5.38, 3.05, 36.89], [4.4, 1.15, 36.68], [0.43, 5.01, 36.62], [1.41, 2.05, 35.95], [3.73, 6.35, 35.59], [4.71, 3.39, 34.92], [0.73, 7.25, 34.86], [5.38, 5.35, 34.64], [5.37, 1.01, 34.45], [2.57, 2.87, 34.16], [2.57, 6.86, 33.97], [1.59, 4.95, 33.75], [3.24, 0.49, 33.7], [4.22, 5.86, 33.02], [0.92, 1.83, 32.66], [1.91, 7.2, 32.01], [3.52, 2.73, 31.86], [2.56, 0.82, 31.74], [2.58, 4.82, 31.52], [5.39, 6.77, 31.25], [5.38, 2.29, 31.01], [4.35, 0.46, 30.77], [0.45, 4.22, 30.84], [1.35, 1.22, 30.12], [3.89, 5.64, 29.83], [4.86, 2.7, 28.95], [0.86, 6.56, 29.12], [5.55, 4.65, 28.88], [5.57, 0.23, 28.3], [2.68, 2.09, 28.58], [2.71, 6.18, 28.28], [1.86, 4.23, 28.26], [3.28, 8.1, 27.91], [4.49, 5.32, 27.24]], "largest_force_eV_per_A": 0.006}, "notes_on_the_results": {"warnings": ["The comparison with measurements had no search of the whole zone, and took every spin–orbit shift from r²SCAN, so it doesn't test how the edges of BiInO₃ are found here."]}, "run_times": ["structure search with the learned potential PET-MAD and D3 (140 atoms): 337 s on 16 vCPUs (Intel Xeon).", "r²SCAN+rVV10 potentials and edges of a bulk crystal in our DFT code, 2 runs (10 to 20 atoms): 6 to 10 s each on 16 vCPUs (AMD EPYC).", "HSE06 band edges of a bulk crystal in our DFT code (20 atoms): 13 s on 60 vCPUs (AMD EPYC).", "HSE06 band edges of a bulk crystal in our DFT code (10 atoms): 25 s on 16 vCPUs (Intel Xeon).", "r²SCAN+rVV10 relaxation of a slab in our DFT code, 3 runs (70 to 140 atoms): 60 to 785 s each on 16 vCPUs (Intel Xeon).", "r²SCAN+rVV10 single point of a slab in our DFT code, 3 runs (70 to 140 atoms): 55 to 366 s each on 16 vCPUs (Intel Xeon).", "HSE06 band edges of BiInO₃, at listed points and over the zone, in our DFT code (20 atoms): 39 s on 16 vCPUs (Intel Xeon).", "HSE06 band edges of BiInO₃ over the zone, without and with spin–orbit coupling, each started from r²SCAN, in our DFT code (20 atoms): 426 s on 16 vCPUs (Intel Xeon).", "HSE06 band edges of CaSnO₃, at listed points and over the zone, in our DFT code (10 atoms): 15 s on 16 vCPUs (AMD EPYC)."]}